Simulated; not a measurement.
{"film": "amorphous InGaZnO₄ of low density (5.53 g/cm³)", "defect": "one H in an oxygen vacancy", "series": "Single H atoms in oxygen vacancies in amorphous InGaZnO₄ of low density (5.53 g/cm³), from site to site", "method": "Plane-wave PAW DFT in our DFT code, at the one k-point (¼, ¼, ¼) and at the film's own fixed lattice. r²SCAN found the structures, with the middle of a smooth cutoff at 330 eV in the searches and then at 540 eV. HSE06, DD-PBE0 and HISS are single points at those structures, at 510 eV. DD-PBE0 has 1/ε∞ = 0.292 of exact exchange, by the film's calculated ε∞, and HISS is a double range-separated hybrid. An even number of electrons was relaxed without spin, and then tested for a lower magnetic state in r²SCAN, but in the hybrids only at saddles with a narrow gap. \"HSE06, relaxed\" is no single point, but has each structure converged again in HSE06. At each charge DFT relaxed starting structures about the site, and for a full shell that stayed there a learned potential proposed more. The lowest form at the site was taken, which needn't be the lowest in the cell. Where hops were searched, it then settled, step by step, into any lower minimum that it reaches with its electrons kept, either over less than 0.2 eV or, if that minimum is no hop away, by a way no higher than its lowest hop. Values are for the settled form unless they say otherwise. Only forms with the H on metal were searched, and a hydroxyl beside trapped electrons may lie lower. Further electrons count as the defect's if a metal within 4.2 Å of the H has a good share of them, so their trap may be a new bond beside it. Some starts at −1 moved metals or an O by 1 to 3 Å to make room for one, and how fast such a form arises is unknown. The learned potential followed up only the first round of those starts, and only where that gave a new or lower form. A hop moves an O or H by over 1.5 Å to another site, or changes what an H is bonded to. It keeps any trapped electrons at every minimum and saddle on its way, and in r²SCAN has a barrier back of at least 0.15 eV. Its barrier is r²SCAN's highest saddle over the start, with no zero-point energy or correction for images. Where it has several, those within 0.1 eV of that one were tested too, and some lower ones, as where its prefactor is large. Its rate adds the waiting time over any of them that lengthens the wait by a quarter or more in some method. An untested one may still be the slowest. A rate is along that one way, and counts no time in any minimum but the start. A hop's end may fall further. A single hop may be undone, so these aren't the activation energies of diffusion. Climbing-image nudged elastic bands (NEBs) ran towards the likeliest neighbouring minima. A saddle was sought at each hump, and any that converged was relaxed down both sides, until saddles, or NEBs with no hump, joined the two ends, or a few rounds had run. The lowest hops found are given, with each sort of end in turn. Rates are from harmonic transition-state theory with quantum modes and no thermal expansion, times Skodje and Truhlar's tunnelling factor for a parabolic barrier. A prefactor is one saddle's rate divided by exp(−barrier/kT), so it includes the zero-point energy, which the barrier leaves out. Every method's rate has r²SCAN's prefactor, in which any other mode within 15 cm⁻¹ of zero counts as 15. The modes are the whole cell's, at the lower cutoff. Structures and charges are r²SCAN's. In, Ga and Zn count as bonded to O within 2.65, 2.35 and 2.5 Å, and to H within 2.45, 2.2 and 2.25. A bond to O is broken or made if it passes that by 0.15 Å on both sides. Coordinates are in Å from the O, the vacant site, the H or the middle of two H.", "film's_making": "The film is modelled by 8 cubic, periodic and stoichiometric cells of 168 atoms, with no surface and no hydrogen of their own. A learned potential cooled each from a melt, at 10 K/ps from 1,900 to 700 K, in a swollen box that it then released, which left it less dense, with wider voids. r²SCAN relaxed the cells to zero pressure, though a cube keeps a shear stress of about 1 GPa, and aged them: it put a vacancy (neutral, and +2) or a proton at each O, or a hydride beside each metal atom, relaxed, undid that and relaxed again, and kept any form that was over 0.04 eV lower with no O–O or metal–metal bond. A wider search can still find lower ones. A sputtered or ALD film isn't made so, and its structure may differ.", "known_errors": "At 34 sites r²SCAN's search was repeated with twice the effort and another seed. Of their 50 lowest barriers, 37 stayed within 0.05 eV. The rest moved by a median of 24%, and three several-fold, mostly as the defect began in another form. At the full cutoff and with opposite finite differences, 12 hops' r²SCAN prefactors moved by 0.08 of a decade (root mean square; 20%), but the harmonic approximation itself wasn't tested. Converged again in cells eight times as large, in r²SCAN at the lower cutoff, 61 barriers moved by 0.10 eV (root mean square; 12% of their mean), and most where the defect rearranges the film widely. Nine more had saddles whose filled level lay over r²SCAN's conduction edge or within 0.3 eV of it, and at least four of those ionised. Even with their electrons kept at the defect, the nine fell by 25% on average (17% in HSE06 at those structures), and two by over 75%. At the same structures, 31 r²SCAN barriers differed in VASP by 0.05 eV (root mean square; 6%). Against the RPA at the same structures, 36 barriers of defects with H were on average 12% lower in r²SCAN, and 7 to 8% in HSE06 and DD-PBE0, while HISS's scattered by 12%. For 24 of bare vacancies, the root mean square difference was 5% in HSE06 and DD-PBE0, 10% in r²SCAN and 14% in HISS.", "lab_check": "We found no measured barrier or rate that is known to be this defect's, so these values are unchecked. Models of films' anneals and transistors' drift that were built on like calculations have missed their tests against measurements.", "cell": {"atoms": "In24 Ga24 Zn24 O96", "side_Å": 13.27, "film's_density_g/cm³": 5.53}, "site": "cell 6, site 106 (In2Ga), an O that was chosen at random, apart from its cell's others", "charges": [{"charge": "+1", "start": {"vacant_O_site_in_the_perfect_film": {"its_metals_(and_how_many_O_each_has)": "Ga at 1.89 Å (4 O), In at 2.06 Å (5 O), In at 2.16 Å (6 O)", "Bader_charge_e": -1.27, "electron's_potential_energy_over_the_mean_at_O_eV": -0.28}, "hydrogen_is": "H on metal", "hydrogen": [{"nearest_O_Å": 2.855, "its_metals": "In at 1.82 Å (4 O), In at 1.95 Å (5 O)", "Bader_charge_e": -0.41}]}, "search": "36 relaxations at neighbouring places, 19 NEBs and 22 saddles", "hops": [{"hop": "from H on metal to a hydroxyl", "saddles_on_the_way": 1, "H_moves_Å": [2.29], "film's_change": {"furthest_move": "Zn by 0.37 Å", "bonds_broken": "1 In–O"}, "saddle": {"its_unstable_mode_moves_most": "H", "hydrogen": [{"nearest_O_Å": 1.564, "its_metals": "In at 2.13 Å (4 O)", "Bader_charge_e": -0.02}], "atoms_within_3.5_Å_of_the_moving_H_xyz": "H 0.00 0.00 0.00; O -0.83 0.97 -0.90; In 1.36 -0.12 1.64; In 0.45 -2.40 -0.39; O -0.84 -1.71 -1.88; O 1.79 1.86 1.11; Ga -2.59 1.10 -0.33; Zn 0.30 2.46 -1.76; In -0.87 -0.03 -3.02; O -0.02 1.19 3.01", "imaginary_wavenumber_cm⁻¹": 1252}, "end": {"hydrogen_is": "a hydroxyl", "hydrogen": [{"nearest_O_Å": 0.972, "next_O_Å": 2.58, "between_those_O_Å": 3.4, "nearest_O's_metals": "Ga at 1.88 Å (4 O), Zn at 2.27 Å (4 O), In at 2.44 Å (5 O)", "Bader_charge_e": 0.59}], "trapped_electrons": {"of_the_highest_filled_level": "In with 4 O has 21% (and gains 0.69 e), In with 4 O has 15% (and gains 0.46 e)", "closest_of_those_metals": "In–In at 2.90 Å, against 3.60 in the perfect film"}}, "end_over_the_start_eV": {"r²SCAN": -0.44, "HSE06": -0.51, "DD-PBE0": -0.46, "HISS": -0.36, "HSE06, relaxed": -0.51}, "barrier_eV": {"r²SCAN": 1.14, "HSE06": 1.21, "DD-PBE0": 1.29, "HISS": 1.49, "HSE06, relaxed": 1.21}, "barrier's_range_across_methods": {"eV": 0.36, "percent_of_their_mean": 28}, "zero-point_change_eV": -0.11, "rates": {"100 °C": {"prefactor_THz": 2200.0, "log10_of_the_rate_per_second": {"r²SCAN": 0.0, "HSE06": -1.0, "DD-PBE0": -2.1, "HISS": -4.8, "HSE06, relaxed": -1.0}, "range_in_decades": 4.8, "H's_rate_over_D's": 4.0}, "250 °C": {"prefactor_THz": 620.0, "log10_of_the_rate_per_second": {"r²SCAN": 3.8, "HSE06": 3.2, "DD-PBE0": 2.4, "HISS": 0.4, "HSE06, relaxed": 3.2}, "range_in_decades": 3.4, "H's_rate_over_D's": 2.3}, "400 °C": {"prefactor_THz": 380.0, "log10_of_the_rate_per_second": {"r²SCAN": 6.1, "HSE06": 5.5, "DD-PBE0": 4.9, "HISS": 3.4, "HSE06, relaxed": 5.5}, "range_in_decades": 2.7, "H's_rate_over_D's": 1.9}}}, {"hop": "from H on metal to a hydroxyl", "saddles_on_the_way": 1, "H_moves_Å": [2.59], "film's_change": {"furthest_move": "O by 0.59 Å", "move_over_0.5_Å": "1 O"}, "saddle": {"its_unstable_mode_moves_most": "H", "hydrogen": [{"nearest_O_Å": 1.392, "next_O_Å": 2.66, "between_those_O_Å": 3.31, "nearest_O's_metals": "Ga at 1.87 Å (4 O), Zn at 2.05 Å (4 O), In at 2.11 Å (5 O)", "its_metals": "In at 1.93 Å (4 O), In at 2.12 Å (5 O)", "Bader_charge_e": 0.02}], "atoms_within_3.5_Å_of_the_moving_H_xyz": "H 0.00 0.00 0.00; O -0.14 -1.38 -0.06; In 0.78 1.75 0.23; In -0.27 -0.60 -2.02; Ga -0.78 -1.97 1.60; O 2.61 0.43 0.25; O 1.81 -1.17 -2.20; Zn 0.78 -3.19 -0.38; O -0.36 -1.12 3.16; O 1.69 1.83 2.28; O -2.51 -1.60 -1.81", "imaginary_wavenumber_cm⁻¹": 1157}, "end": {"hydrogen_is": "a hydroxyl", "hydrogen": [{"nearest_O_Å": 1.053, "next_O_Å": 1.48, "between_those_O_Å": 2.52, "nearest_O's_metals": "Ga at 1.92 Å (4 O), Zn at 2.05 Å (4 O), In at 2.24 Å (4 O)", "Bader_charge_e": 0.63}], "trapped_electrons": {"of_the_highest_filled_level": "In with 4 O has 25% (and gains 0.73 e), In with 4 O has 14% (and gains 0.39 e)", "closest_of_those_metals": "In–In at 2.94 Å, against 3.60 in the perfect film"}}, "end_over_the_start_eV": {"r²SCAN": -0.21, "HSE06": -0.29, "DD-PBE0": -0.24, "HISS": -0.1, "HSE06, relaxed": -0.29}, "barrier_eV": {"r²SCAN": 1.16, "HSE06": 1.19, "DD-PBE0": 1.24, "HISS": 1.39, "HSE06, relaxed": 1.19}, "barrier's_range_across_methods": {"eV": 0.23, "percent_of_their_mean": 19}, "zero-point_change_eV": -0.07, "rates": {"100 °C": {"prefactor_THz": 120.0, "log10_of_the_rate_per_second": {"r²SCAN": -1.6, "HSE06": -2.0, "DD-PBE0": -2.7, "HISS": -4.8, "HSE06, relaxed": -2.0}, "range_in_decades": 3.1, "H's_rate_over_D's": 3.2}, "250 °C": {"prefactor_THz": 46.0, "log10_of_the_rate_per_second": {"r²SCAN": 2.5, "HSE06": 2.2, "DD-PBE0": 1.7, "HISS": 0.2, "HSE06, relaxed": 2.2}, "range_in_decades": 2.2, "H's_rate_over_D's": 2.0}, "400 °C": {"prefactor_THz": 31.0, "log10_of_the_rate_per_second": {"r²SCAN": 4.8, "HSE06": 4.6, "DD-PBE0": 4.2, "HISS": 3.1, "HSE06, relaxed": 4.6}, "range_in_decades": 1.7, "H's_rate_over_D's": 1.7}}}, {"hop": "H moves among the metals", "saddles_on_the_way": 2, "H_moves_Å": [3.39], "film's_change": {"furthest_move": "In by 1.70 Å", "move_over_0.5_Å": "1 In and 2 O", "bonds_broken": "1 In–O", "bonds_made": "2 In–O and 2 Ga–O"}, "saddle": {"its_unstable_mode_moves_most": "H", "hydrogen": [{"nearest_O_Å": 2.453, "its_metals": "In at 2.08 Å (4 O), In at 2.28 Å (4 O)", "Bader_charge_e": -0.45}], "atoms_within_3.5_Å_of_the_moving_H_xyz": "H 0.00 0.00 0.00; In 1.83 -0.38 -0.90; In -1.12 -1.92 0.50; Zn -1.08 0.07 -2.03; O 1.55 -1.81 0.61; O -0.92 -1.86 -1.65; O 0.84 0.58 -2.46; O -1.94 1.70 -1.14; O -0.46 -1.64 2.49; Ga 1.37 -1.80 2.50; Zn -2.77 1.87 0.64", "imaginary_wavenumber_cm⁻¹": 346}, "end": {"hydrogen_is": "H on metal", "hydrogen": [{"nearest_O_Å": 2.495, "its_metals": "In at 1.81 Å (4 O), Zn at 2.09 Å (4 O)", "Bader_charge_e": -0.42}]}, "end_over_the_start_eV": {"r²SCAN": 1.65, "HSE06": 1.89, "DD-PBE0": 1.96, "HISS": 2.29, "HSE06, relaxed": 1.88}, "barrier_eV": {"r²SCAN": 2.08, "HSE06": 2.37, "DD-PBE0": 2.45, "HISS": 2.83, "HSE06, relaxed": 2.36}, "barrier's_range_across_methods": {"eV": 0.76, "percent_of_their_mean": 31}, "zero-point_change_eV": -0.14, "rates": {"100 °C": {"prefactor_THz": 460.0, "log10_of_the_rate_per_second": {"r²SCAN": -13.4, "HSE06": -17.3, "DD-PBE0": -18.5, "HISS": -23.6, "HSE06, relaxed": -17.2}, "range_in_decades": 10.2, "H's_rate_over_D's": 1.8}, "250 °C": {"prefactor_THz": 200.0, "log10_of_the_rate_per_second": {"r²SCAN": -5.7, "HSE06": -8.5, "DD-PBE0": -9.3, "HISS": -13.0, "HSE06, relaxed": -8.4}, "range_in_decades": 7.3, "H's_rate_over_D's": 1.5}, "400 °C": {"prefactor_THz": 140.0, "log10_of_the_rate_per_second": {"r²SCAN": -1.4, "HSE06": -3.6, "DD-PBE0": -4.2, "HISS": -7.1, "HSE06, relaxed": -3.5}, "range_in_decades": 5.7, "H's_rate_over_D's": 1.4}}}]}], "note_on_the_runs": "A run of rough relaxations has up to four, with the time of all and the steps of the longest.", "run_times": ["rough r²SCAN relaxations of a search, in our DFT code, 9 runs (168 atoms): 346 to 525 s each on 8 vCPUs (AMD EPYC).", "rough r²SCAN bands, with their saddles and descents, in our DFT code, 19 runs (168 atoms): 428 to 1,933 s each on 8 vCPUs (AMD EPYC).", "r²SCAN saddle search and single point, in our DFT code, 3 runs (168 atoms): 345 to 375 s each on 8 vCPUs (AMD EPYC).", "single points in HSE06, DD-PBE0, HISS, with the search for lower states, in our DFT code, 6 runs (168 atoms): 39 to 61 s each on one H200.", "HSE06 saddle search and single point, in our DFT code, 3 runs (168 atoms): 28 to 39 s each on one H200.", "r²SCAN relaxation and single point, in our DFT code, 3 runs (168 atoms): 281 to 549 s each on 8 vCPUs (AMD EPYC, Intel Xeon).", "HSE06 relaxation and single point, in our DFT code, 3 runs (168 atoms): 22 to 24 s each on one H200.", "the whole cell's rough r²SCAN force constants, by finite differences, in our DFT code, 4 runs (168 atoms): 169 to 189 s each on one H200."]}